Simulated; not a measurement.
{"material": "P6₃/mmc Ti(0001) on Fm-3m Na₂Te(111)", "family": "metals on semiconductors and insulators", "design": {"substrate": "Na2Te", "film": "Ti", "fit": 1}, "method": "One abrupt interface between two stoichiometric slabs in vacuum, at 0 K, with the film strained to the substrate. Indices are on the axes of each space group's standard setting. Each crystal was relaxed beforehand in r²SCAN+rVV10 in VASP. The learned potential PET-MAD ranked its faces and endings, and with D3 chose the arrangement, and but for magnetic metals and some other magnets set the film's thinning and inner displacements and each slab's far face, which DFT holds as they are. r²SCAN+rVV10 in our DFT code (PAW, 480 eV, dipole correction) relaxed up to 6 Å on each side of the interface, and the same atoms of each slab alone, for up to three pairs of endings. The values are those of the pair with the highest work of separation less the cost of its two cuts, which is the potential's less what the bare slabs gain in DFT. Band edges are those of the unstrained bulk crystals in HSE06, plus any spin–orbit shift from r²SCAN in VASP, lined up by the atoms' potentials in each slab's middle, and followed to the interface along any field there.", "check_against_measurements": {"summary": "The barriers were compared with published measurements on 249 pairs, whatever face was measured and with a pair's two barriers related by its measured gap, and were 0.45 eV off for electrons and 0.53 for holes (root mean square), with the largest misses on wide gaps. Their differences between two substrates under one metal beat predicting none, though for electrons only narrowly without the gaps of over 5 eV, but those between two metals on one substrate didn't: they were 0.44 eV off against 0.38, though 70% of those measured at 0.2 eV or more had the right sign. The works were compared with those of 62 pairs, mostly from liquid drops on ceramics or glass and then raised by 28% (the median by which the solid metals' calculated surface energies exceed their liquids' measured surface tensions), and were 0.76 J/m² too high on average, most of all on nitrides, SiC and diamond, and their differences were worse than predicting none (1.04 against 0.54 J/m²). The dipole is unchecked. Where two metals' barriers were calculated to differ by 0.65 eV or more, the measured difference was typically a third of that, so a ranking of metals is the calculation's, and may not hold in real contacts. The 25 electron barriers that were calculated at 0.6 eV or less, with 1.5 eV or more for holes, were 0.5 eV too low on average. About a fifth of the library was added after this comparison: most of its magnets, ordered alloys and semimetals, every crystal of over 24 atoms, and those with Pr, Nd or a noble gas. Eleven electron barriers with those metals, seven of them Cr's, were then 0.77 eV off, or 0.43 without Cr on BN, which was 2.2 eV too low. Three more were stopped unfinished.", "properties": {"electron barrier": {"bar": "missed, with an error in a change of substrate of 0.63 eV, against a bar of 0.40 and 1.31 for predicting no change", "least_change_taken_as_resolved": "0.65 eV"}, "hole barrier": {"bar": "missed, with an error in a change of substrate of 0.80 eV, against a bar of 0.40 and 1.71 for predicting no change", "least_change_taken_as_resolved": "0.8 eV"}}, "failed": {"a barrier's change between two metals on one substrate": "an error of 0.44 eV, against a bar of 0.40 and 0.38 for predicting no change", "work of separation": "an error in a change of 1.04 J/m², against a bar of 0.45 and 0.54 for predicting no change"}}, "known_limit": "Against measurements of liquid metals on crystals with a gap, this method's works of separation did worse than predicting no change. They are those of ideal, clean faces, and can be many times the measured ones, above all on diamond, SiC and nitrides. Our DFT code often warns that a k-mesh, which is shifted off Γ, lacks the crystal's symmetry. For 107 bulk crystals with that warning, the HSE06 gaps were within 0.1 eV of VASP's. Its effect on the slabs is untested.", "warnings": ["Nothing tests how far the two crystals would react in time, or whether this interface could be grown. Other faces, endings or oxygen contents can give very different values."], "caution": "Some of these results are doubtful; see the notes after them.", "substrate": {"formula": "Na2Te", "space_group": "Fm-3m", "lattice_lengths_A": [7.223, 7.223, 7.223], "face": "(111)", "cells_in_the_ending": 1, "outer_planes_before_relaxing": "Na, Te at 1.0 Å, Na at 2.1 Å", "on_the_relaxed_bare_face": "each element's outermost atom lies at a depth of 0.0 Å for Na and 0.8 Å for Te", "hse06_gap_eV": 2.72, "r2scan_rvv10_gap_without_spin_orbit_coupling_eV": 2.66, "spin_orbit_coupling_included": true, "bare_ionisation_energy_eV": 4.41, "bare_electron_affinity_eV": 1.69}, "film": {"formula": "Ti", "space_group": "P6_3/mmc", "lattice_lengths_A": [2.93, 2.93, 4.638], "face": "(0001)", "cells_in_the_ending": 1, "outer_planes_before_relaxing": "Ti, Ti at 2.3 Å", "note": "The lattice lengths are the unstrained crystal's, and the bare levels the strained film's.", "bare_work_function_eV": 4.66}, "fit": "3 cells of Ti(0001) on 1 of Na₂Te(111), with [01-10] along [10-1], in 22.6 Å² and 30 atoms; the film is strained by +0.7% and +0.7% in the plane and −0.3% along its normal", "values": {"electron_barrier_eV": -0.22, "hole_barrier_eV": 2.94, "work_of_separation_J_per_m2": 0.86, "shortest_distance_across_A": 2.99, "interface_dipole_eV": 3.18}, "standard_errors": {"electron_barrier_eV": 0.22, "hole_barrier_eV": 0.22, "interface_dipole_eV": 0.22}, "definitions": {"electron_barrier_eV": "The substrate's conduction edge less the Fermi level.", "hole_barrier_eV": "The Fermi level less the substrate's valence edge.", "work_of_separation_J_per_m2": "The energy to part the interface into two relaxed slabs, with the film still strained.", "shortest_distance_across_A": "The shortest distance between an atom of the substrate and one of the film.", "interface_dipole_eV": "How far joining raises the film's levels against the substrate's, from where a common vacuum level puts them.", "standard_errors": "Rough allowances for tied endings, a field in a slab, charge in r²SCAN's bands or a semimetal's gap on the k-mesh. They aren't statistical, and leave out the method's own error."}, "search": ["the learned potential PET-MAD, with D3's dispersion, relaxed 32 placings, and has a work of separation of 1.14 J/m² for this one", "Na₂Te ends, before relaxing and in one cell of its face, in Na, Te at 1.0 Å, Na at 2.1 Å", "Ti ends, before relaxing and in one cell of its face, in Ti, Ti at 2.3 Å"], "other_endings": [], "bonding": "shortest distance across 2.99 Å (Ti–Te, the film's atom first); contacts within 1.17 times their covalent radii and 0.7 Å of both atoms' shortest: Ti–Te 13.3 per nm² at 2.99 Å, Ti–Na 26.6 per nm² at 3.28–3.52 Å", "structure": {"cell_A": [[5.108, 0.0, 0.0], [-2.554, 4.423, 0.0], [0.0, 0.0, 43.2]], "symbols": "Na Te Na Na Te Na Na Te Na Na Te Na Na Te Na Ti Ti Ti Ti Ti Ti Ti Ti Ti Ti Ti Ti Ti Ti Ti", "substrate_atoms": 15, "positions_from_the_learned_potential_A": [[2.56, 1.48, 7.29], [0.0, 2.95, 8.16], [0.01, 0.01, 9.26], [-0.0, 2.95, 11.32], [0.0, 0.0, 12.37], [2.55, 1.47, 13.41], [0.0, 0.0, 15.5], [2.55, 1.47, 16.54], [0.0, 2.95, 17.58], [2.55, 1.47, 19.67], [-0.0, 2.95, 20.71], [5.1, 0.0, 21.43], [-0.01, 2.92, 23.87], [2.55, 4.4, 24.5], [2.55, 1.45, 23.89], [3.4, 2.9, 35.91], [4.25, 1.43, 33.75], [3.4, 2.91, 31.4], [4.25, 1.44, 29.07], [3.38, 2.91, 26.86], [0.85, 4.38, 35.91], [1.7, 2.91, 33.75], [0.85, 4.38, 31.4], [1.7, 2.92, 29.08], [0.84, 4.38, 26.85], [0.85, 1.43, 35.91], [-0.85, 4.38, 33.75], [0.85, 1.44, 31.4], [-0.86, 4.38, 29.08], [0.83, 1.44, 26.87]], "relaxed_positions_A": [[2.56, 1.48, 7.29], [0.0, 2.95, 8.16], [0.01, 0.01, 9.26], [-0.0, 2.95, 11.32], [0.0, 0.0, 12.37], [2.55, 1.47, 13.41], [0.0, 0.0, 15.5], [2.55, 1.47, 16.54], [0.0, 2.95, 17.58], [2.55, 1.47, 19.67], [0.0, 2.95, 20.71], [5.11, -0.0, 21.61], [-0.0, 2.94, 24.0], [2.55, 4.41, 24.66], [2.55, 1.47, 24.26], [3.39, 2.92, 36.1], [4.25, 1.45, 33.94], [3.4, 2.93, 31.59], [4.25, 1.45, 29.26], [3.42, 2.89, 27.08], [0.84, 4.39, 36.1], [1.69, 2.92, 33.94], [0.84, 4.4, 31.59], [1.7, 2.94, 29.27], [0.8, 4.4, 27.08], [0.84, 1.45, 36.1], [-0.86, 4.4, 33.94], [0.84, 1.45, 31.59], [-0.86, 4.4, 29.27], [0.87, 1.5, 27.09]], "largest_force_eV_per_A": 0.052}, "notes_on_the_results": {"warnings": ["The Fermi level has reached r²SCAN's own conduction band, whose carriers hold it back, so the barriers are less sure. The edges are read just behind the relaxed atoms.", "A negative barrier's size isn't reliable, since the edges were corrected after the charge had settled, and the k-mesh misses the band's extremum. It means that there is little or no barrier, and that the other is about the gap.", "The joined cell has rearranged, moving an atom of Na in Na₂Te by 1.7 Å, and another search could end elsewhere."]}, "run_times": ["structure search with the learned potential PET-MAD and D3 (30 atoms): 73 s on 16 vCPUs (AMD EPYC).", "r²SCAN+rVV10 potentials and edges of a bulk crystal in our DFT code (3 atoms): 5 s on 16 vCPUs (AMD EPYC).", "HSE06 band edges of a bulk crystal in our DFT code (3 atoms): 6 s on 16 vCPUs (AMD EPYC).", "r²SCAN+rVV10 relaxation of a slab in our DFT code, 3 runs (15 to 30 atoms): 17 to 222 s each on 16 vCPUs (AMD EPYC).", "r²SCAN+rVV10 single point of a slab in our DFT code, 3 runs (15 to 30 atoms): 22 to 112 s each on 16 vCPUs (AMD EPYC)."]}